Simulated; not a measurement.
{"formula": "Li2SiAs2", "space_group": "Ibam", "property": "band gap", "method": {"name": "HSE06, without phonons or spin–orbit coupling, but for the values that name the coupling", "program": "dft", "known_error": "In our tests on 27 semiconductors to which it gave under 1 eV, HSE06 missed the measured gap by 0.2 eV on average."}, "notes": ["Coordinates of k are in the reciprocal axes of the conventional cell."], "values": {"band_gap_eV": 0.97, "gap_type": "indirect", "valence_top_at": "Γ", "conduction_bottom_at": "zone-boundary point k = (0, 1, 0)", "least_direct_gap_eV": 1.67, "least_direct_gap_at": "zone-boundary point k = (0, 1, 0)", "band_gap_with_spin_orbit_eV": 0.93}, "structure": {"cell": {"a": 6.526, "b": 9.863, "c": 6.225}, "sites": [["Li", "8j", 0.1155, 0.3703, 0], ["Si", "4a", 0, 0, 0.25], ["As", "8j", 0.2094, 0.1165, 0]], "relaxed_in": "r²SCAN", "starting_structure": "a guess, made by putting other elements into another crystal's structure, and relaxing or resizing it with learned potentials"}, "ground_state": {"method": "r²SCAN", "program": "dft", "energy_above_hull_meV_per_atom": 48, "band_gap_eV": 0.7, "magnetic_order": "none"}, "notes_on_the_results": {"notes": ["The gap with spin–orbit coupling is HSE06's, less the 0.04 eV that the coupling takes from the gap in r²SCAN on this structure.", "The remaining notes are on the crystal's structure and ground state.", "The crystal lies 48 meV per atom above another structure of this formula, one from our own calculations in space group P2_12_12_1."]}, "run_times": {"this_property": ["HSE06 single point with band energies (10 atoms, 75 k-points, bands at 6 k-points): 31 s on 16 vCPUs (Intel Xeon).", "r²SCAN+SOC single point with band energies (10 atoms, 72 k-points, with a search for the band edges over many further k-points): 7 s on 16 vCPUs (AMD EPYC).", "Together these used 10 vCPU-minutes.", "Of these, the runs added for a study of the band edges with spin–orbit coupling (methods run: r²SCAN+SOC) used 1.9 vCPU-minutes.", "A calculation may also rest on runs that weren't added for it."]}}